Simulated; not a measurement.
{"material": "Pm-3m Ti₃AlN(111) on P-3m1 Ba₅Ta₄O₁₅(0001)", "family": "metals on semiconductors and insulators", "design": {"substrate": "Ba5Ta4O15", "film": "Ti3AlN", "fit": 1}, "method": "One abrupt interface between two stoichiometric slabs in vacuum, at 0 K, with the film strained to the substrate. Indices are on the axes of each space group's standard setting. Each crystal was relaxed beforehand in r²SCAN+rVV10 in VASP. The learned potential PET-MAD ranked its faces and endings, and with D3 chose the arrangement, and but for magnetic metals and some other magnets set the film's thinning and inner displacements and each slab's far face, which DFT holds as they are. r²SCAN+rVV10 in our DFT code (PAW, 480 eV, dipole correction) relaxed up to 6 Å on each side of the interface, and the same atoms of each slab alone, for up to three pairs of endings. The values are those of the pair with the highest work of separation less the cost of its two cuts, which is the potential's less what the bare slabs gain in DFT. Band edges are those of the unstrained bulk crystals in HSE06, plus any spin–orbit shift from r²SCAN in VASP, lined up by the atoms' potentials in each slab's middle, and followed to the interface along any field there.", "check_against_measurements": {"summary": "The barriers were compared with published measurements on 249 pairs, whatever face was measured and with a pair's two barriers related by its measured gap, and were 0.45 eV off for electrons and 0.53 for holes (root mean square), with the largest misses on wide gaps. Their differences between two substrates under one metal beat predicting none, though for electrons only narrowly without the gaps of over 5 eV, but those between two metals on one substrate didn't: they were 0.44 eV off against 0.38, though 70% of those measured at 0.2 eV or more had the right sign. The works were compared with those of 62 pairs, mostly from liquid drops on ceramics or glass and then raised by 28% (the median by which the solid metals' calculated surface energies exceed their liquids' measured surface tensions), and were 0.76 J/m² too high on average, most of all on nitrides, SiC and diamond, and their differences were worse than predicting none (1.04 against 0.54 J/m²). The dipole is unchecked. Where two metals' barriers were calculated to differ by 0.65 eV or more, the measured difference was typically a third of that, so a ranking of metals is the calculation's, and may not hold in real contacts. The 25 electron barriers that were calculated at 0.6 eV or less, with 1.5 eV or more for holes, were 0.5 eV too low on average. About a fifth of the library was added after this comparison: most of its magnets, ordered alloys and semimetals, every crystal of over 24 atoms, and those with Pr, Nd or a noble gas. Eleven electron barriers with those metals, seven of them Cr's, were then 0.77 eV off, or 0.43 without Cr on BN, which was 2.2 eV too low. Three more were stopped unfinished.", "properties": {"electron barrier": {"bar": "missed, with an error in a change of substrate of 0.63 eV, against a bar of 0.40 and 1.31 for predicting no change", "least_change_taken_as_resolved": "0.65 eV"}, "hole barrier": {"bar": "missed, with an error in a change of substrate of 0.80 eV, against a bar of 0.40 and 1.71 for predicting no change", "least_change_taken_as_resolved": "0.8 eV"}}, "failed": {"a barrier's change between two metals on one substrate": "an error of 0.44 eV, against a bar of 0.40 and 0.38 for predicting no change", "work of separation": "an error in a change of 1.04 J/m², against a bar of 0.45 and 0.54 for predicting no change"}}, "known_limit": "Against measurements of liquid metals on crystals with a gap, this method's works of separation did worse than predicting no change. They are those of ideal, clean faces, and can be many times the measured ones, above all on diamond, SiC and nitrides.", "warnings": ["Nothing tests how far the two crystals would react in time, or whether this interface could be grown. Other faces, endings or oxygen contents can give very different values."], "substrate": {"formula": "Ba5Ta4O15", "space_group": "P-3m1", "lattice_lengths_A": [5.779, 5.779, 11.782], "face": "(0001)", "cells_in_the_ending": 1, "outer_planes_before_relaxing": "Ba, O₃ at 0.5 Å, Ta at 1.4 Å, BaO₃ at 2.8 Å", "on_the_relaxed_bare_face": "each element's outermost atom lies at a depth of 0.0 Å for Ba, 0.3 Å for O and 1.2 Å for Ta", "hse06_gap_eV": 4.35, "r2scan_rvv10_gap_without_spin_orbit_coupling_eV": 3.53, "spin_orbit_coupling_included": true, "bare_ionisation_energy_eV": 5.79, "bare_electron_affinity_eV": 1.44}, "film": {"formula": "Ti3AlN", "space_group": "Pm-3m", "lattice_lengths_A": [4.11, 4.11, 4.11], "face": "(111)", "cells_in_the_ending": 1, "outer_planes_before_relaxing": "Ti₃Al, N at 1.2 Å, Ti₃Al at 2.4 Å", "on_the_relaxed_bare_face": "each element's outermost atom lies at a depth of 0.0 Å for Al, 0.2 Å for Ti and 1.4 Å for N", "note": "The lattice lengths are the unstrained crystal's, and the bare levels the strained film's.", "bare_work_function_eV": 4.62}, "fit": "1 cell of Ti₃AlN(111) on 1 of Ba₅Ta₄O₁₅(0001), with [01-1] along [11-20], in 28.9 Å² and 73 atoms; the film is strained by −0.6% and −0.6% in the plane and +0.7% along its normal", "values": {"electron_barrier_eV": 0.4, "hole_barrier_eV": 3.95, "work_of_separation_J_per_m2": 1.64, "shortest_distance_across_A": 1.97, "interface_dipole_eV": 2.78}, "standard_errors": {}, "definitions": {"electron_barrier_eV": "The substrate's conduction edge less the Fermi level.", "hole_barrier_eV": "The Fermi level less the substrate's valence edge.", "work_of_separation_J_per_m2": "The energy to part the interface into two relaxed slabs, with the film still strained.", "shortest_distance_across_A": "The shortest distance between an atom of the substrate and one of the film.", "interface_dipole_eV": "How far joining raises the film's levels against the substrate's, from where a common vacuum level puts them."}, "search": ["the learned potential PET-MAD, with D3's dispersion, relaxed 32 placings of 2 pairs of endings, and has a work of separation of 1.81 J/m² for this one", "Ba₅Ta₄O₁₅ ends, before relaxing and in one cell of its face, in Ba, O₃ at 0.5 Å, Ta at 1.4 Å, BaO₃ at 2.8 Å", "Ti₃AlN ends, before relaxing and in one cell of its face, in Ti₃Al, N at 1.2 Å, Ti₃Al at 2.4 Å"], "other_endings": ["in the same DFT with Ti₃AlN ending in N, Ti₃Al at 1.2 Å, N at 2.4 Å, which ranks 0.85 J/m² behind: electron barrier 0.13 eV, hole barrier 4.22 eV, dipole +3.42 eV and work of separation 0.80 J/m², with a bare work function of 4.99 eV for Ti₃AlN and Ti–O nearest across (its joined cell's furthest atom, of Ti, moved 0.99 Å; less sure, for charge in r²SCAN's own bands)"], "bonding": "shortest distance across 1.97 Å (Ti–O, the film's atom first); contacts within 1.17 times their covalent radii and 0.7 Å of both atoms' shortest: Ti–O 10.4 per nm² at 1.97–1.98 Å, Al–Ba 3.5 per nm² at 2.87 Å", "structure": {"cell_A": [[5.779, 0.0, 0.0], [-2.889, 5.005, 0.0], [0.0, 0.0, 48.0]], "symbols": "Ba O O O Ta Ba O O O Ta Ba O O O Ta O O O Ba Ta O O O Ba Ba O O O Ta Ba O O O Ta Ba O O O Ta O O O Ba Ta O O O Ba N Ti Ti Ti Al N Ti Ti Ti Al N Ti Ti Ti Al N Ti Ti Ti Al N Ti Ti Ti Al", "substrate_atoms": 48, "positions_from_the_learned_potential_A": [[0.0, 3.34, 6.99], [2.89, 3.37, 7.31], [1.41, 0.82, 7.3], [4.36, 0.81, 7.31], [5.78, 0.0, 8.15], [2.89, 1.67, 9.32], [-0.0, 1.7, 9.62], [1.42, 4.15, 9.62], [-1.41, 4.15, 9.62], [-0.0, 3.34, 10.67], [0.0, 0.0, 11.89], [-1.44, 2.5, 11.89], [1.44, 2.5, 11.89], [2.89, -0.0, 11.89], [2.89, 1.67, 13.12], [2.89, 3.32, 14.14], [1.46, 0.84, 14.14], [4.32, 0.84, 14.14], [-0.0, 3.34, 14.39], [0.0, 0.0, 15.59], [-0.0, 1.64, 16.45], [1.47, 4.18, 16.45], [-1.47, 4.18, 16.45], [2.89, 1.67, 16.98], [-0.0, 3.34, 18.59], [2.89, 3.36, 19.12], [1.42, 0.82, 19.12], [4.36, 0.82, 19.12], [0.0, 0.0, 19.97], [2.89, 1.67, 21.18], [-0.0, 1.68, 21.42], [1.43, 4.16, 21.42], [-1.43, 4.16, 21.42], [-0.0, 3.34, 22.45], [0.0, 0.0, 23.67], [-1.44, 2.5, 23.67], [1.44, 2.5, 23.67], [2.89, -0.0, 23.67], [2.89, 1.67, 24.79], [2.89, 3.35, 25.98], [1.43, 0.83, 25.98], [4.35, 0.83, 25.98], [0.0, 3.33, 26.16], [-2.89, 5.0, 27.25], [0.01, 1.58, 28.41], [1.52, 4.21, 28.4], [-1.52, 4.21, 28.41], [2.89, 1.67, 28.06], [2.89, 1.64, 41.01], [2.89, 3.32, 40.12], [1.44, 0.8, 40.12], [4.35, 0.8, 40.12], [0.0, 3.31, 40.0], [2.89, 4.98, 38.88], [0.0, 1.64, 37.67], [1.45, 4.15, 37.66], [-1.44, 4.15, 37.67], [2.89, 1.64, 37.65], [0.0, 3.31, 36.47], [-0.0, 4.97, 35.28], [4.33, 2.48, 35.29], [1.44, 2.48, 35.28], [2.89, 4.98, 35.3], [2.89, 1.65, 34.11], [2.89, 3.36, 32.95], [1.41, 0.79, 32.94], [4.37, 0.79, 32.95], [-0.0, 3.32, 32.81], [2.89, 4.99, 31.62], [-0.0, 1.66, 30.37], [1.44, 4.16, 30.36], [-1.44, 4.16, 30.36], [2.9, 1.66, 30.93]], "relaxed_positions_A": [[0.0, 3.34, 6.99], [2.89, 3.37, 7.31], [1.41, 0.82, 7.3], [4.36, 0.81, 7.31], [5.78, 0.0, 8.15], [2.89, 1.67, 9.32], [-0.0, 1.7, 9.62], [1.42, 4.15, 9.62], [-1.41, 4.15, 9.62], [-0.0, 3.34, 10.67], [0.0, 0.0, 11.89], [-1.44, 2.5, 11.89], [1.44, 2.5, 11.89], [2.89, 0.0, 11.89], [2.89, 1.67, 13.12], [2.89, 3.32, 14.14], [1.46, 0.84, 14.14], [4.32, 0.84, 14.14], [0.0, 3.34, 14.39], [0.0, 0.0, 15.59], [0.0, 1.64, 16.45], [1.47, 4.18, 16.45], [-1.47, 4.18, 16.45], [2.89, 1.67, 16.98], [0.0, 3.34, 18.59], [2.89, 3.36, 19.12], [1.42, 0.82, 19.12], [4.36, 0.82, 19.12], [0.0, 0.0, 19.97], [2.89, 1.67, 21.18], [0.0, 1.68, 21.42], [1.43, 4.16, 21.42], [-1.43, 4.16, 21.42], [0.0, 3.34, 22.45], [0.0, 0.0, 23.67], [-1.44, 2.5, 23.67], [1.44, 2.5, 23.67], [2.89, 0.0, 23.67], [2.89, 1.67, 24.8], [2.89, 3.35, 25.97], [1.43, 0.82, 25.97], [4.35, 0.82, 25.97], [0.0, 3.33, 26.18], [-2.89, 5.0, 27.26], [0.01, 1.58, 28.41], [1.52, 4.2, 28.41], [-1.51, 4.21, 28.42], [2.9, 1.66, 28.07], [2.88, 1.65, 41.1], [2.88, 3.33, 40.21], [1.42, 0.81, 40.21], [4.33, 0.81, 40.21], [-0.01, 3.32, 40.09], [2.88, 4.99, 38.97], [-0.01, 1.65, 37.76], [1.44, 4.16, 37.75], [-1.45, 4.16, 37.76], [2.88, 1.66, 37.74], [-0.01, 3.32, 36.56], [-0.0, 4.98, 35.35], [4.34, 2.49, 35.36], [1.44, 2.49, 35.36], [2.88, 4.99, 35.38], [2.89, 1.65, 34.16], [2.89, 3.36, 33.01], [1.42, 0.8, 33.01], [4.37, 0.8, 33.01], [0.0, 3.32, 32.84], [2.89, 4.99, 31.68], [0.01, 1.65, 30.39], [1.45, 4.17, 30.38], [-1.45, 4.17, 30.38], [2.89, 1.66, 30.94]], "largest_force_eV_per_A": 0.072}, "run_times": ["structure search with the learned potential PET-MAD and D3 (73 atoms): 202 s on 16 vCPUs (AMD EPYC).", "r²SCAN+rVV10 potentials and edges of a bulk crystal in our DFT code (24 atoms): 6 s on 16 vCPUs (AMD EPYC).", "HSE06 band edges of a bulk crystal in our DFT code (24 atoms): 8 s on 60 vCPUs (AMD EPYC).", "r²SCAN+rVV10 relaxation of a slab in our DFT code, 5 runs (25 to 73 atoms): 43 to 496 s each on 16 vCPUs (AMD EPYC, Intel Xeon).", "r²SCAN+rVV10 single point of a slab in our DFT code, 5 runs (25 to 73 atoms): 28 to 351 s each on 16 vCPUs (Intel Xeon)."]}